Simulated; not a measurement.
{"property": "how strain changes a point defect's energies", "host": "zinc-blende GaAs", "formula": "GaAs", "defect": "As on a site of Ga", "symbol": "As_Ga", "method": "Plane-wave PAW DFT, in a supercell of 256 sites with one k-point away from Γ, Gaussian smearing of 0.01 eV and no symmetry, at 0 K and without vibrations, dispersion or spin–orbit coupling. Each charge starts from its own lowest site, structure and spin, which a search of many sites, rebonded shapes and random moves had found in r²SCAN and HSE06, without strain and with an older build. HSE06 relaxed the atoms to 0.005 eV/Å without strain, and to 0.01 at each strain of the series. DD-r²SCAN and r²SCAN each moved the atoms again, without strain. Each method has its own lattice and elastic constants, and its cutoff's middle is 390 eV in HSE06, 450 eV in DD-r²SCAN and 450 eV in r²SCAN. DD-r²SCAN is a dielectric-dependent global hybrid on r²SCAN, whose 8.6% of exact exchange is the inverse of r²SCAN's optical permittivity. G₀W₀ gives only the slope of the host's gap, on r²SCAN's orbitals and lattice and among 6×6×6 k-points, and warned that its gap or screening isn't converged. Each relaxed cell was searched for lower electronic states, with an open shell's net spin held. A strained one starts from the unstrained structure and magnetic order, so another form may come lower under strain. Dipoles come from the stress less the perfect supercell's, averaged over the defect's own symmetry. Charged formation energies have Kumagai and Oba's correction, with r²SCAN's static permittivity and its slope in the strain. Their dipoles take the band edge's own slope, in place of the program's estimated offset.", "known_error": "Against measurements, and as a share of their mean size, HSE06 missed the volumes of 12 dopants in Si, Ge, GaAs and diamond by 20% on average, the pressure shifts of 16 levels in Si, Ge, GaAs and InP by 19%, and the traceless dipoles of 6 defects in Si and diamond by 26%, with every clear sign right. Most of those levels' shifts are largely the band's own. No other host was checked, and so no oxide or nitride.", "definitions": "Strain and stress are positive in tension. The conventional cell's a lies along x and its b in the plane of x and y, and tensors are listed as xx, yy, zz, yz, xz and xy. The elastic dipole is minus the formation energy's slope in the strain, with the atoms' chemical potentials fixed. The relaxation volume is that energy's slope in the pressure, where 1 Å³ is 6.24 meV/GPa. It's the crystal's change of volume at a fixed number of sites. An atom's listed neighbours are only its nearest, and may leave out bonds that are over about a tenth longer. A charged defect's values depend on where its electrons go, and have the Fermi level tied to the valence band's top unless they name the conduction band. Where a strain splits either edge, dipoles and slopes take its mean, while the series takes the highest valence state and the lowest conduction one. Under biaxial strain the crystal is a film on the named plane with a free face, and under uniaxial stress a bar along the named direction with free sides, both by linear elasticity.", "notes": [], "host_crystal": {"space_group": "F-43m", "a_b_c_Å": {"HSE06": [5.684, 5.684, 5.684], "DD-r²SCAN": [5.658, 5.658, 5.658], "r²SCAN": [5.668, 5.668, 5.668]}, "volume_per_atom_Å3": {"HSE06": 22.95, "DD-r²SCAN": 22.64, "r²SCAN": 22.76}, "bulk_modulus_GPa": {"HSE06": 72, "DD-r²SCAN": 75, "r²SCAN": 72}, "elastic_constants_in_HSE06_GPa": {"C11": 117, "C12": 50, "C44": 60}, "band_gap_eV": {"HSE06": 1.28, "DD-r²SCAN": 1.4, "r²SCAN": 0.96}, "gap_under_pressure_meV_per_GPa": {"HSE06": 117.0, "DD-r²SCAN": 113.9, "r²SCAN": 110.7, "G₀W₀": 123.9}, "dipole_to_add_per_unit_charge_for_the_conduction_band_in_HSE06_eV": [8.4, 8.4, 8.4, 0.0, 0.0, 0.0]}, "states": [{"charge": 2, "net_spin_μB": 0, "structure_in_HSE06": {"point_group_within_0.04_Å": "-43m", "in_words": "One As has 4 As at 2.48 Å, and lies on a site of Ga, which in the perfect crystal has 4 neighbours at a mean 2.46 Å.", "nearest_atoms_Å": ["As 0.00 0.00 0.00", "As -1.43 -1.43 -1.43", "As 1.43 1.43 -1.43", "As 1.43 -1.43 1.43", "As -1.43 1.43 1.43"]}, "Bader_charges_and_volumes_in_HSE06": "As +0.03 e and 23.3 Å³; the perfect host's As -0.82 e and 29.4 Å³; the perfect host's Ga +0.82 e and 16.5 Å³", "elastic_dipole_eV": {"HSE06": [3.0, 3.0, 3.0, 0.0, 0.0, 0.0], "DD-r²SCAN": [3.2, 3.2, 3.2, 0.0, 0.0, 0.0], "r²SCAN": [3.5, 3.5, 3.5, 0.0, 0.0, 0.0]}, "relaxation_volume_Å3": {"HSE06": 6.7, "DD-r²SCAN": 6.9, "r²SCAN": 7.6}, "relaxation_volume_with_the_Fermi_level_at_the_conduction_band_Å3": {"HSE06": 44.2, "DD-r²SCAN": 43.4, "r²SCAN": 43.1}, "slopes_of_the_formation_energy": {"meV_per_%_of_biaxial_strain": {"(0 0 1)": {"HSE06": -35, "DD-r²SCAN": -37, "r²SCAN": -40}}, "meV_per_%_of_strain_under_uniaxial_stress": {"[1 1 0]": {"HSE06": -17, "DD-r²SCAN": -18, "r²SCAN": -19}}}}, {"charge": 1, "net_spin_μB": 1, "structure_in_HSE06": {"point_group_within_0.04_Å": "-43m", "in_words": "One As has 4 As at 2.55 Å, and lies on a site of Ga, which in the perfect crystal has 4 neighbours at a mean 2.46 Å. The largest moments, in μB, are 0.14 on As, 0.14 on As, 0.14 on As and 0.14 on As.", "nearest_atoms_Å": ["As 0.00 0.00 0.00", "As -1.47 -1.47 -1.47", "As 1.47 1.47 -1.47", "As 1.47 -1.47 1.47", "As -1.47 1.47 1.47"]}, "Bader_charges_and_volumes_in_HSE06": "As +0.16 e and 23.7 Å³", "elastic_dipole_eV": {"HSE06": [3.7, 3.7, 3.7, 0.0, 0.0, 0.0], "DD-r²SCAN": [4.0, 4.0, 4.0, 0.0, 0.0, 0.0], "r²SCAN": [4.0, 4.0, 4.0, 0.0, 0.0, 0.0]}, "relaxation_volume_Å3": {"HSE06": 8.2, "DD-r²SCAN": 8.5, "r²SCAN": 8.9}, "relaxation_volume_with_the_Fermi_level_at_the_conduction_band_Å3": {"HSE06": 26.9, "DD-r²SCAN": 26.8, "r²SCAN": 26.7}, "slopes_of_the_formation_energy": {"meV_per_%_of_biaxial_strain": {"(0 0 1)": {"HSE06": -42, "DD-r²SCAN": -46, "r²SCAN": -46}}, "meV_per_%_of_strain_under_uniaxial_stress": {"[1 1 0]": {"HSE06": -21, "DD-r²SCAN": -22, "r²SCAN": -23}}}}, {"charge": 0, "net_spin_μB": 0, "structure_in_HSE06": {"point_group_within_0.04_Å": "-43m", "in_words": "One As has 4 As at 2.60 Å, and lies on a site of Ga, which in the perfect crystal has 4 neighbours at a mean 2.46 Å.", "nearest_atoms_Å": ["As 0.00 0.00 0.00", "As -1.50 -1.50 -1.50", "As 1.50 1.50 -1.50", "As 1.50 -1.50 1.50", "As -1.50 1.50 1.50"]}, "Bader_charges_and_volumes_in_HSE06": "As +0.26 e and 23.7 Å³", "elastic_dipole_eV": {"HSE06": [4.9, 4.9, 4.9, 0.0, 0.0, 0.0], "DD-r²SCAN": [5.2, 5.2, 5.2, 0.0, 0.0, 0.0], "r²SCAN": [5.2, 5.2, 5.2, 0.0, 0.0, 0.0]}, "relaxation_volume_Å3": {"HSE06": 10.9, "DD-r²SCAN": 11.2, "r²SCAN": 11.5}, "slopes_of_the_formation_energy": {"meV_per_%_of_biaxial_strain": {"(0 0 1)": {"HSE06": -56, "DD-r²SCAN": -60, "r²SCAN": -59}}, "meV_per_%_of_strain_under_uniaxial_stress": {"[1 1 0]": {"HSE06": -28, "DD-r²SCAN": -29, "r²SCAN": -29}}}}], "levels": [{"transition": "(+2/+1)", "above_the_valence_band_eV": {"HSE06": 0.47, "DD-r²SCAN": 0.4, "r²SCAN": 0.18}, "growth_of_its_distance_from_the_valence_band_meV_per_GPa": {"HSE06": 9, "DD-r²SCAN": 10, "r²SCAN": 8}, "growth_of_its_distance_from_the_conduction_band_meV_per_GPa": {"HSE06": 108, "DD-r²SCAN": 104, "r²SCAN": 103}}, {"transition": "(+1/0)", "above_the_valence_band_eV": {"HSE06": 0.81, "DD-r²SCAN": 0.8, "r²SCAN": 0.57}, "growth_of_its_distance_from_the_valence_band_meV_per_GPa": {"HSE06": 17, "DD-r²SCAN": 17, "r²SCAN": 16}, "growth_of_its_distance_from_the_conduction_band_meV_per_GPa": {"HSE06": 100, "DD-r²SCAN": 97, "r²SCAN": 95}}], "agreement_of_the_methods": "Each of the defect's volumes and slopes has 3 methods. Of the 15 that aren't close to zero, they agree on every sign, and their range is a median 7% of the largest size. They agree on the order of the charges' volumes.", "series_in_HSE06": {"hydrostatic_pressure": {"volume_change_%": [-1.5, 0.0, 1.5], "pressure_GPa": [1.12, 0.0, -1.04], "band_gap_eV": [1.413, 1.285, 1.158], "charge_+2": {"change_in_formation_energy_meV": [44, 0, -43], "the_same_at_the_conduction_band_meV": [301, 0, -296], "mean_distance_from_As_to_its_4_nearest_As_Å": [2.467, 2.478, 2.489]}, "charge_+1": {"change_in_formation_energy_meV": [55, 0, -53], "the_same_at_the_conduction_band_meV": [183, 0, -180], "mean_distance_from_As_to_its_4_nearest_As_Å": [2.534, 2.546, 2.559]}, "charge_0": {"change_in_formation_energy_meV": [74, 0, -72], "mean_distance_from_As_to_its_4_nearest_As_Å": [2.584, 2.597, 2.61]}, "(+2/+1)_above_the_valence_band_eV": [0.479, 0.468, 0.457], "(+1/0)_above_the_valence_band_eV": [0.834, 0.815, 0.796]}, "biaxial_strain_on_(0 0 1)": {"strain_%": [-2.0, -1.0, 0.0, 1.0, 2.0], "stress_GPa": [-2.67, -1.29, 0.0, 1.2, 2.32], "volume_change_per_unit_strain": 1.15, "band_gap_eV": [1.392, 1.342, 1.285, 1.114, 0.947], "rise_of_the_valence_top_beyond_its_mean_slope_meV": [82, 39, 0, 72, 141], "what_spin–orbit_coupling_would_add_to_that_rise_meV": [1, 1, 0, -29, -48], "charge_+2": {"change_in_formation_energy_meV": [226, 110, 0, 108, 206], "the_same_at_the_conduction_band_meV": [441, 225, 0, -233, -469], "mean_distance_from_As_to_its_4_nearest_As_Å": [2.461, 2.469, 2.478, 2.486, 2.495]}, "charge_+1": {"change_in_formation_energy_meV": [155, 78, 0, 28, 48], "the_same_at_the_conduction_band_meV": [263, 136, 0, -143, -290], "mean_distance_from_As_to_its_4_nearest_As_Å": [2.527, 2.537, 2.546, 2.556, 2.564]}, "charge_0": {"change_in_formation_energy_meV": [93, 52, 0, -60, -128], "mean_distance_from_As_to_its_4_nearest_As_Å": [2.579, 2.588, 2.597, 2.606, 2.615]}, "(+2/+1)_above_the_valence_band_eV": [0.397, 0.436, 0.468, 0.387, 0.309], "(+1/0)_above_the_valence_band_eV": [0.752, 0.788, 0.815, 0.727, 0.64]}, "uniaxial_stress_along_[1 1 0]": {"strain_%": [-1.0, 0.0, 1.0], "stress_GPa": [-1.25, 0.0, 1.19], "volume_change_per_unit_strain": 0.56, "band_gap_eV": [1.27, 1.285, 1.2], "rise_of_the_valence_top_beyond_its_mean_slope_meV": [59, 0, 34], "what_spin–orbit_coupling_would_add_to_that_rise_meV": [-24, 0, -7], "charge_+2": {"change_in_formation_energy_meV": [134, 0, 51], "the_same_at_the_conduction_band_meV": [105, 0, -118], "mean_distance_from_As_to_its_4_nearest_As_Å": [2.474, 2.478, 2.482]}, "charge_+1": {"change_in_formation_energy_meV": [75, 0, 8], "the_same_at_the_conduction_band_meV": [60, 0, -76], "mean_distance_from_As_to_its_4_nearest_As_Å": [2.541, 2.546, 2.551]}, "charge_0": {"change_in_formation_energy_meV": [19, 0, -38], "mean_distance_from_As_to_its_4_nearest_As_Å": [2.592, 2.597, 2.601]}, "(+2/+1)_above_the_valence_band_eV": [0.409, 0.468, 0.425], "(+1/0)_above_the_valence_band_eV": [0.759, 0.815, 0.769]}}, "run_times": ["HSE06 relaxation and search for lower states of the perfect supercell, in the DFT code (256 atoms): 90 s on one H200.", "HSE06 relaxation and search for lower states, in the DFT code, 3 runs (256 atoms): 99 to 117 s each on one H200.", "HSE06 relaxations and searches for lower states under strain of the perfect supercell, in the DFT code, 3 runs (256 atoms): 169 to 311 s each on one H200.", "HSE06 relaxations and searches for lower states under strain, in the DFT code, 2 runs (256 atoms): 723 to 734 s each on one H100.", "HSE06 relaxations and searches for lower states under strain, in the DFT code (256 atoms): 630 s on one H200.", "DD-r²SCAN relaxation and search for lower states of the perfect supercell, in the DFT code (256 atoms): 122 s on one H200.", "DD-r²SCAN relaxation and search for lower states, in the DFT code, 3 runs (256 atoms): 128 to 164 s each on one H200.", "r²SCAN relaxation and search for lower states of the perfect supercell, in the DFT code (256 atoms): 281 s on 32 vCPUs (AMD EPYC).", "r²SCAN relaxation and search for lower states, in the DFT code, 3 runs (256 atoms): 296 to 654 s each on 32 vCPUs (AMD EPYC)."]}